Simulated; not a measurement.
{"series": "Ti at the Σ9 (114)[1-10] symmetric tilt boundary of bcc metals", "what_changes": "the host", "about": "These values are gathered from the members' own records, and the series may have further members that aren't given here. A pair of members is compared in the methods that have both. The methods disagree on it if two put it in opposite orders, each by more than any stated margin, and it's otherwise too close to tell if one is within that margin. Signs are counted likewise. A percentage is null where the mean size is within the margin. Agreement between methods doesn't show that they're right.", "quantities": [{"quantity": "segregation energy, in eV: the guest's lowest form at the boundary less its lowest in the bulk, so negative where it's bound", "methods_and_checks": ["r²SCAN relaxations, from a learned potential's search, with the other methods as single points on those structures, scaled to their own lattices. They're at 0 K, with one guest in a small periodic cell. In our tests on 14 cases in metals, twice the area moved the lowest segregation energy by 0.04 eV on average (6% of the mean size, and at most 0.20 eV), and the change in the work of separation by 0.05 eV on average (5% of the mean size, and at most 0.39 eV). Harder searches on other potentials found a form over 0.05 eV lower, in the bulk or at the boundary, in none of 40 random cases, and on the faces in 1 of 40. This sort missed its lab check, of segregation energies in metals. Differences between guests' enthalpies in one metal were off by 0.43 eV, or 139% of their measured size. The median of three of our higher-energy boundaries stood for a polycrystal. Ours is the lowest site's energy at 0 K, while a measurement is made hot, and averages over many sites."], "members": [{"member": "Mo", "r²SCAN": -0.26, "PBEsol": -0.2, "RPBE": -0.26}, {"member": "W", "r²SCAN": -0.48, "PBEsol": -0.37, "RPBE": -0.44}], "agreement": {"margin": 0.05, "all methods": {"on_each_member's_sign": {"agree": 2, "disagree": 0}, "on_each_pair's_order": {"agree": 1, "disagree": 0}}, "PBEsol against r²SCAN": {"on_each_member's_sign": {"agree": 2, "disagree": 0}, "on_each_pair's_order": {"agree": 1, "disagree": 0}, "mean_difference": 0.085, "mean_absolute_difference_as_percent_of_the_mean_size": 23.0, "mean_absolute_difference_in_changes_between_members_as_percent_of_their_mean_size": 22.7}, "RPBE against r²SCAN": {"on_each_member's_sign": {"agree": 2, "disagree": 0}, "on_each_pair's_order": {"agree": 1, "disagree": 0}, "mean_difference": 0.02, "mean_absolute_difference_as_percent_of_the_mean_size": 5.4, "mean_absolute_difference_in_changes_between_members_as_percent_of_their_mean_size": 18.2}}}, {"quantity": "change in the ideal work of separation, in eV for each guest, when the boundary is parted into two free faces, with the guest in its lowest form on or just under either face", "methods_and_checks": ["r²SCAN relaxations, from a learned potential's search, with the other methods as single points on those structures, scaled to their own lattices. They're at 0 K, with one guest in a small periodic cell. In our tests on 14 cases in metals, twice the area moved the lowest segregation energy by 0.04 eV on average (6% of the mean size, and at most 0.20 eV), and the change in the work of separation by 0.05 eV on average (5% of the mean size, and at most 0.39 eV). Harder searches on other potentials found a form over 0.05 eV lower, in the bulk or at the boundary, in none of 40 random cases, and on the faces in 1 of 40. This sort passed its lab check, of the sign of a guest's effect on cohesion in metals. Most of those measurements are loose, and the size of the change is unchecked."], "members": [{"member": "Mo", "r²SCAN": 0.12, "PBEsol": 0.05, "RPBE": 0.13}, {"member": "W", "r²SCAN": -0.16, "PBEsol": -0.2, "RPBE": -0.09}], "agreement": {"margin": 0.05, "all methods": {"on_each_member's_sign": {"agree": 1, "disagree": 0, "too_close_to_tell": 1}, "on_each_pair's_order": {"agree": 1, "disagree": 0}}, "PBEsol against r²SCAN": {"on_each_member's_sign": {"agree": 1, "disagree": 0, "too_close_to_tell": 1}, "on_each_pair's_order": {"agree": 1, "disagree": 0}, "mean_difference": -0.055, "mean_absolute_difference_as_percent_of_the_mean_size": 39.3, "mean_absolute_difference_in_changes_between_members_as_percent_of_their_mean_size": 10.7}, "RPBE against r²SCAN": {"on_each_member's_sign": {"agree": 2, "disagree": 0}, "on_each_pair's_order": {"agree": 1, "disagree": 0}, "mean_difference": 0.04, "mean_absolute_difference_as_percent_of_the_mean_size": 28.6, "mean_absolute_difference_in_changes_between_members_as_percent_of_their_mean_size": 21.4}}}]}